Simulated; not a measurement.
{"series": "Thermal ALD on CoSi(100) from CoCp2", "what_changes": "the co-reactant", "about": "These values are gathered from the members' own records, and the series may have further members that aren't given here. A pair of members is compared in the methods that have both. The methods disagree on it if two put it in opposite orders, each by more than any stated margin, and it's otherwise too close to tell if one is within that margin. Signs are counted likewise. A percentage is null where the mean size is within the margin. Agreement between methods doesn't show that they're right.", "quantities": [{"quantity": "the lowest temperature at which the film grows, limited or not, in K", "methods_and_checks": ["Our own mean-field simulations of thermal ALD on one face of the film, every 25 °C from 50 to 650 °C, with rate constants from plane-wave DFT: rev-vdW-DF2's structures and vibrations, and each functional's single points. Doses are 10 Pa of the precursor for 2 s and 100 Pa of each co-reactant for 10 s. optB88-vdW is close kin to rev-vdW-DF2, and RPBE has no dispersion, which can give a molecule a false barrier to landing. The model has only the film's own surface and buries free carbon only where a quantity says so, so it can miss the decomposition that ends a real window. It assumes that by-products never return, so that an uphill cycle can run, that a dose of Si or B limits itself, and that just one layer of a compound film can react in a cycle, and mixes freely. It also assumes that H and a co-reactant's own species don't crowd the precursor's, though in DFT's layers they do. Many windows rest on that, so a note gives rev-vdW-DF2's value with shared crowding where it differs. Each cycle has its own list of steps, whose choice can change a carbon-bearing precursor's growth hundreds of times, and decide whether there is any. A full layer can jam, since a step's products need their whole size in it, which can give a false lack of growth. Growth can be very sensitive to those sizes: making one residue 7% smaller cut one cycle's a hundredfold, and giving fragments that differ only in H their own sizes, in place of one, moved some onsets by over 200 K, in several functionals alike. Growth counts as the film's where it's near its composition, the precursor doesn't go on depositing with its residues, and no one foreign solid stays favoured, with over one atom a nm² of its foreign elements on the face, through all the doses (in unlimited growth, the precursor's) of the last cycle, or of most of the last ones where they swing. One usually is after some dose, so a real film may be impure. Growth doesn't count as self-limited where a longer dose of the precursor, or of a co-reactant with Al or Zn, was found to raise the deposit steeply, to several layers. All four functionals put every checked deposition from a halide, a carbonyl or RuO4 too far uphill, by about half of its enthalpy's mean size, so a lack of growth, or etching, may be false even where they agree. This model missed our pass mark against published processes (70% of each outcome right, and temperatures within 50 K, better than guessing their median and 75% in order). So did an earlier version, whose cases guided its changes. It ran at its own doses, on flat faces, and is fitted to no case, but wasn't built blind to any. Growth counted, self-limited or not, at any temperature that the paper tried, unless one foreign solid stayed favoured. The figures are rev-vdW-DF2's. Its new cases are too few for a pass. Of 6 processes that grew the metal, it grew it in 3, but all of those are just old cases with one more dose. In 6 that grew an oxide or a nitride, it grew no metal, but nothing else either. For 7 precursors, its temperatures of decomposition were a mean 219 K from the published ones (42% of the absolute temperature; +162 K with its sign), or 120 K (23%; +40 K) if their carbon can become graphite, against 85 K for guessing their median. Many of the published ones are only upper bounds, and one is disputed. On the old cases, which are no test of the changes, it grew the metal in 19 of the 24 that did (RPBE in 4, and rev-vdW-DF2 in 2 if every adsorbate crowds every other), and wrongly in 3 of the 11 that didn't. It was off by 78 K (16%; +58 K) in 18 lowest reported temperatures of growth, against 47 K for guessing, and by 267 K (50%; +255 K) in 8 of decomposition, or 126 K (24%; +37 K) with graphite, against 86 K. Temperatures outside 50 to 650 °C count as those ends, and without graphite 9 of the 15 precursors didn't decompose below 650 °C. Most of the processes that grew the metal burn the ligands of Ru, Rh or Ir, and none confirms the model's growth from a chloride, or of a silicide or an aluminide. The model also missed our pass mark on published processes for Co, Cu, Ni, Pt, W and four nitrides, with no silicide or aluminide among them. They were listed beforehand, but the model was then changed after runs on closely related cycles, and a few weren't calculated. In rev-vdW-DF2 it grew the metal in 13 of 15 that did (7 if every adsorbate crowds every other, and 4 in RPBE), though two of those were only a Cu precursor's own decomposition. The count stayed at 13 until more of nitrogen's steps were added, which made it 14, but that came after these results had been seen, so the gain is no test. It grew the metal in just 2 of 12 more that had been set aside as poorer tests. It grew a conducting nitride in 2 of 10 that did, and only from 450 °C. Of 28 that gave an oxide, another nitride or nothing, it wrongly grew the conductor in 11 (4 with that crowding), and nothing in 14. With O₂ or O₃ as the only co-reactant, all 12 processes of Co, Cu, Ni and W really gave oxides, but it gave the metal in 7. It was off by a mean 122 K (23% of the absolute temperature; +89 K with its sign) in 11 lowest reported temperatures of growth, most of all on the nitrides, against 79 K for guessing their median. In 11 temperatures of decomposition, many only bounds and none on Cu or Ni, it was off by 264 K (51%; +264 K), or 135 K (26%; +84 K) with graphite, against 66 K. Those figures count as 650 °C the 2 that didn't grow below that, and the 7 that didn't decompose (1 with graphite)."], "members": [{"member": "Si2Cl6 and then H2", "note": "None up to 923 K in optB88-vdW and RPBE. The cycles already deposit from 548 K in optB88-vdW (solid SiC), and only the favouring of that solid keeps this from counting. How much of it would form wasn't calculated. At 325 °C rev-vdW-DF2 favours solid C after CoCp2, by 1.19 eV an atom; and C after Si2Cl6, by 1.37 eV an atom. The model keeps such atoms on top, for another dose to remove, so a real film may be less pure, or that solid. Any metal from the precursor by itself grows at this compound face's rates, though it would soon cover the face, so such growth may be false. The precursor's carbon has no sink in the model's main runs, so any that stays shuts the face, and limits the growth by assumption. A lack of deposition by the precursor alone, or a window's upper end, is therefore no sign that it's stable. In the other limit, if its carbon can also become graphite with no barrier, which may be too easy, the precursor alone first goes on depositing at 400 °C in rev-vdW-DF2. Only bare C atoms and chains become graphite, so any other fragments can jam the face, and delay that by over 100 K. ", "rev-vdW-DF2": 598.0, "r²SCAN+rVV10": 673.0}, {"member": "Si2H6", "note": "None up to 923 K in rev-vdW-DF2, r²SCAN+rVV10, optB88-vdW and RPBE. Any metal from the precursor by itself grows at this compound face's rates, though it would soon cover the face, so such growth may be false. The precursor's carbon has no sink in the model's main runs, so any that stays shuts the face, and limits the growth by assumption. A lack of deposition by the precursor alone, or a window's upper end, is therefore no sign that it's stable. In the other limit, if its carbon can also become graphite with no barrier, which may be too easy, the precursor alone first goes on depositing at 400 °C in rev-vdW-DF2. Only bare C atoms and chains become graphite, so any other fragments can jam the face, and delay that by over 100 K."}, {"member": "Si3H8", "note": "None up to 923 K in rev-vdW-DF2, r²SCAN+rVV10, optB88-vdW and RPBE. Any metal from the precursor by itself grows at this compound face's rates, though it would soon cover the face, so such growth may be false. The precursor's carbon has no sink in the model's main runs, so any that stays shuts the face, and limits the growth by assumption. A lack of deposition by the precursor alone, or a window's upper end, is therefore no sign that it's stable. In the other limit, if its carbon can also become graphite with no barrier, which may be too easy, the precursor alone first goes on depositing at 400 °C in rev-vdW-DF2. Only bare C atoms and chains become graphite, so any other fragments can jam the face, and delay that by over 100 K."}, {"member": "SiCl4 and then H2", "note": "None up to 923 K in RPBE. With shared crowding, none. The cycles already deposit from 598 K in rev-vdW-DF2 (solid SiC) and 573 K in optB88-vdW (solid SiC), and only the favouring of that solid keeps this from counting. How much of it would form wasn't calculated. At 375 °C rev-vdW-DF2 favours solid C after CoCp2, by 1.17 eV an atom; and C after SiCl4, by 1.31 eV an atom. The model keeps such atoms on top, for another dose to remove, so a real film may be less pure, or that solid. At 400 to 475 °C in rev-vdW-DF2; 350 to 400 °C in optB88-vdW the deposit's ratio of Si to Co is over an eighth off 1, so some or all of it is another silicide or the metal, though it counts as CoSi. Any metal from the precursor by itself grows at this compound face's rates, though it would soon cover the face, so such growth may be false. The precursor's carbon has no sink in the model's main runs, so any that stays shuts the face, and limits the growth by assumption. A lack of deposition by the precursor alone, or a window's upper end, is therefore no sign that it's stable. In the other limit, if its carbon can also become graphite with no barrier, which may be too easy, the precursor alone first goes on depositing at 400 °C in rev-vdW-DF2. Only bare C atoms and chains become graphite, so any other fragments can jam the face, and delay that by over 100 K.", "rev-vdW-DF2": 623.0, "r²SCAN+rVV10": 698.0, "optB88-vdW": 598.0}, {"member": "SiH2Cl2", "note": "None up to 923 K in rev-vdW-DF2, r²SCAN+rVV10, optB88-vdW and RPBE. Any metal from the precursor by itself grows at this compound face's rates, though it would soon cover the face, so such growth may be false. The precursor's carbon has no sink in the model's main runs, so any that stays shuts the face, and limits the growth by assumption. A lack of deposition by the precursor alone, or a window's upper end, is therefore no sign that it's stable. In the other limit, if its carbon can also become graphite with no barrier, which may be too easy, the precursor alone first goes on depositing at 400 °C in rev-vdW-DF2. Only bare C atoms and chains become graphite, so any other fragments can jam the face, and delay that by over 100 K. "}, {"member": "SiH2I2", "note": "None up to 923 K in rev-vdW-DF2, r²SCAN+rVV10, optB88-vdW and RPBE. Any metal from the precursor by itself grows at this compound face's rates, though it would soon cover the face, so such growth may be false. The precursor's carbon has no sink in the model's main runs, so any that stays shuts the face, and limits the growth by assumption. A lack of deposition by the precursor alone, or a window's upper end, is therefore no sign that it's stable. In the other limit, if its carbon can also become graphite with no barrier, which may be too easy, the precursor alone first goes on depositing at 400 °C in rev-vdW-DF2. Only bare C atoms and chains become graphite, so any other fragments can jam the face, and delay that by over 100 K. "}, {"member": "SiH3CH3", "note": "None up to 923 K in rev-vdW-DF2, r²SCAN+rVV10, optB88-vdW and RPBE. Any metal from the precursor by itself grows at this compound face's rates, though it would soon cover the face, so such growth may be false. The precursor's carbon has no sink in the model's main runs, so any that stays shuts the face, and limits the growth by assumption. A lack of deposition by the precursor alone, or a window's upper end, is therefore no sign that it's stable. In the other limit, if its carbon can also become graphite with no barrier, which may be too easy, the precursor alone first goes on depositing at 400 °C in rev-vdW-DF2. Only bare C atoms and chains become graphite, so any other fragments can jam the face, and delay that by over 100 K."}, {"member": "SiH3Cl", "note": "None up to 923 K in rev-vdW-DF2, r²SCAN+rVV10, optB88-vdW and RPBE. Any metal from the precursor by itself grows at this compound face's rates, though it would soon cover the face, so such growth may be false. The precursor's carbon has no sink in the model's main runs, so any that stays shuts the face, and limits the growth by assumption. A lack of deposition by the precursor alone, or a window's upper end, is therefore no sign that it's stable. In the other limit, if its carbon can also become graphite with no barrier, which may be too easy, the precursor alone first goes on depositing at 400 °C in rev-vdW-DF2. Only bare C atoms and chains become graphite, so any other fragments can jam the face, and delay that by over 100 K. "}, {"member": "SiH3N(CH3)2", "note": "None up to 923 K in rev-vdW-DF2, r²SCAN+rVV10, optB88-vdW and RPBE. Any metal from the precursor by itself grows at this compound face's rates, though it would soon cover the face, so such growth may be false. The precursor's carbon has no sink in the model's main runs, so any that stays shuts the face, and limits the growth by assumption. A lack of deposition by the precursor alone, or a window's upper end, is therefore no sign that it's stable. In the other limit, if its carbon can also become graphite with no barrier, which may be too easy, the precursor alone first goes on depositing at 400 °C in rev-vdW-DF2. Only bare C atoms and chains become graphite, so any other fragments can jam the face, and delay that by over 100 K."}, {"member": "SiH4", "note": "None up to 923 K in rev-vdW-DF2, r²SCAN+rVV10, optB88-vdW and RPBE. Any metal from the precursor by itself grows at this compound face's rates, though it would soon cover the face, so such growth may be false. The precursor's carbon has no sink in the model's main runs, so any that stays shuts the face, and limits the growth by assumption. A lack of deposition by the precursor alone, or a window's upper end, is therefore no sign that it's stable. In the other limit, if its carbon can also become graphite with no barrier, which may be too easy, the precursor alone first goes on depositing at 400 °C in rev-vdW-DF2. Only bare C atoms and chains become graphite, so any other fragments can jam the face, and delay that by over 100 K."}, {"member": "SiH4 and then H2", "note": "None up to 923 K in rev-vdW-DF2, r²SCAN+rVV10, optB88-vdW and RPBE. Any metal from the precursor by itself grows at this compound face's rates, though it would soon cover the face, so such growth may be false. The precursor's carbon has no sink in the model's main runs, so any that stays shuts the face, and limits the growth by assumption. A lack of deposition by the precursor alone, or a window's upper end, is therefore no sign that it's stable. In the other limit, if its carbon can also become graphite with no barrier, which may be too easy, the precursor alone first goes on depositing at 400 °C in rev-vdW-DF2. Only bare C atoms and chains become graphite, so any other fragments can jam the face, and delay that by over 100 K."}, {"member": "SiHCl3 and then H2", "note": "None up to 923 K in optB88-vdW and RPBE. With shared crowding, 598 K. The cycles already deposit from 598 K in rev-vdW-DF2 (solid SiC), and only the favouring of that solid keeps this from counting. How much of it would form wasn't calculated. At 375 °C rev-vdW-DF2 favours solid C after CoCp2, by 1.17 eV an atom; and C after SiHCl3, by 0.84 eV an atom. The model keeps such atoms on top, for another dose to remove, so a real film may be less pure, or that solid. Any metal from the precursor by itself grows at this compound face's rates, though it would soon cover the face, so such growth may be false. The precursor's carbon has no sink in the model's main runs, so any that stays shuts the face, and limits the growth by assumption. A lack of deposition by the precursor alone, or a window's upper end, is therefore no sign that it's stable. In the other limit, if its carbon can also become graphite with no barrier, which may be too easy, the precursor alone first goes on depositing at 400 °C in rev-vdW-DF2. Only bare C atoms and chains become graphite, so any other fragments can jam the face, and delay that by over 100 K. Up to 400 °C the film is etched as CoCl2 in only some functionals (400 °C in optB88-vdW; 325 to 400 °C in RPBE), so that may be their error. At 325 °C that gas's vapour pressure is about 1e-1 Pa in rev-vdW-DF2, 1e-4 Pa in r²SCAN+rVV10, 1e-2 Pa in optB88-vdW and 1e9 Pa in RPBE. In rev-vdW-DF2 at 150 °C a dose converts or removes nearly all of the main solid in the one layer within reach, so with a deeper reach it might go on.", "rev-vdW-DF2": 623.0, "r²SCAN+rVV10": 673.0}], "agreement": {"margin": 25.0, "all methods": {"on_each_member's_sign": {"agree": 3, "disagree": 0}, "on_each_pair's_order": {"agree": 0, "disagree": 0, "too_close_to_tell": 3}}, "r²SCAN+rVV10 against rev-vdW-DF2": {"on_each_member's_sign": {"agree": 3, "disagree": 0}, "on_each_pair's_order": {"agree": 0, "disagree": 0, "too_close_to_tell": 3}, "mean_difference": 66.7, "mean_absolute_difference_as_percent_of_the_mean_size": 10.8, "mean_absolute_difference_in_changes_between_members_as_percent_of_their_mean_size": null}}}, {"quantity": "the width of the film's window of self-limited growth up to 400 °C, in K (25 for each temperature in it)", "methods_and_checks": ["Our own mean-field simulations of thermal ALD on one face of the film, every 25 °C from 50 to 650 °C, with rate constants from plane-wave DFT: rev-vdW-DF2's structures and vibrations, and each functional's single points. Doses are 10 Pa of the precursor for 2 s and 100 Pa of each co-reactant for 10 s. optB88-vdW is close kin to rev-vdW-DF2, and RPBE has no dispersion, which can give a molecule a false barrier to landing. The model has only the film's own surface and buries free carbon only where a quantity says so, so it can miss the decomposition that ends a real window. It assumes that by-products never return, so that an uphill cycle can run, that a dose of Si or B limits itself, and that just one layer of a compound film can react in a cycle, and mixes freely. It also assumes that H and a co-reactant's own species don't crowd the precursor's, though in DFT's layers they do. Many windows rest on that, so a note gives rev-vdW-DF2's value with shared crowding where it differs. Each cycle has its own list of steps, whose choice can change a carbon-bearing precursor's growth hundreds of times, and decide whether there is any. A full layer can jam, since a step's products need their whole size in it, which can give a false lack of growth. Growth can be very sensitive to those sizes: making one residue 7% smaller cut one cycle's a hundredfold, and giving fragments that differ only in H their own sizes, in place of one, moved some onsets by over 200 K, in several functionals alike. Growth counts as the film's where it's near its composition, the precursor doesn't go on depositing with its residues, and no one foreign solid stays favoured, with over one atom a nm² of its foreign elements on the face, through all the doses (in unlimited growth, the precursor's) of the last cycle, or of most of the last ones where they swing. One usually is after some dose, so a real film may be impure. Growth doesn't count as self-limited where a longer dose of the precursor, or of a co-reactant with Al or Zn, was found to raise the deposit steeply, to several layers. All four functionals put every checked deposition from a halide, a carbonyl or RuO4 too far uphill, by about half of its enthalpy's mean size, so a lack of growth, or etching, may be false even where they agree. This model missed our pass mark against published processes (70% of each outcome right, and temperatures within 50 K, better than guessing their median and 75% in order). So did an earlier version, whose cases guided its changes. It ran at its own doses, on flat faces, and is fitted to no case, but wasn't built blind to any. Growth counted, self-limited or not, at any temperature that the paper tried, unless one foreign solid stayed favoured. The figures are rev-vdW-DF2's. Its new cases are too few for a pass. Of 6 processes that grew the metal, it grew it in 3, but all of those are just old cases with one more dose. In 6 that grew an oxide or a nitride, it grew no metal, but nothing else either. For 7 precursors, its temperatures of decomposition were a mean 219 K from the published ones (42% of the absolute temperature; +162 K with its sign), or 120 K (23%; +40 K) if their carbon can become graphite, against 85 K for guessing their median. Many of the published ones are only upper bounds, and one is disputed. On the old cases, which are no test of the changes, it grew the metal in 19 of the 24 that did (RPBE in 4, and rev-vdW-DF2 in 2 if every adsorbate crowds every other), and wrongly in 3 of the 11 that didn't. It was off by 78 K (16%; +58 K) in 18 lowest reported temperatures of growth, against 47 K for guessing, and by 267 K (50%; +255 K) in 8 of decomposition, or 126 K (24%; +37 K) with graphite, against 86 K. Temperatures outside 50 to 650 °C count as those ends, and without graphite 9 of the 15 precursors didn't decompose below 650 °C. Most of the processes that grew the metal burn the ligands of Ru, Rh or Ir, and none confirms the model's growth from a chloride, or of a silicide or an aluminide. The model also missed our pass mark on published processes for Co, Cu, Ni, Pt, W and four nitrides, with no silicide or aluminide among them. They were listed beforehand, but the model was then changed after runs on closely related cycles, and a few weren't calculated. In rev-vdW-DF2 it grew the metal in 13 of 15 that did (7 if every adsorbate crowds every other, and 4 in RPBE), though two of those were only a Cu precursor's own decomposition. The count stayed at 13 until more of nitrogen's steps were added, which made it 14, but that came after these results had been seen, so the gain is no test. It grew the metal in just 2 of 12 more that had been set aside as poorer tests. It grew a conducting nitride in 2 of 10 that did, and only from 450 °C. Of 28 that gave an oxide, another nitride or nothing, it wrongly grew the conductor in 11 (4 with that crowding), and nothing in 14. With O₂ or O₃ as the only co-reactant, all 12 processes of Co, Cu, Ni and W really gave oxides, but it gave the metal in 7. It was off by a mean 122 K (23% of the absolute temperature; +89 K with its sign) in 11 lowest reported temperatures of growth, most of all on the nitrides, against 79 K for guessing their median. In 11 temperatures of decomposition, many only bounds and none on Cu or Ni, it was off by 264 K (51%; +264 K), or 135 K (26%; +84 K) with graphite, against 66 K. Those figures count as 650 °C the 2 that didn't grow below that, and the 7 that didn't decompose (1 with graphite)."], "members": [{"member": "Si2Cl6 and then H2", "note": "At 325 °C rev-vdW-DF2 favours solid C after CoCp2, by 1.19 eV an atom; and C after Si2Cl6, by 1.37 eV an atom. The model keeps such atoms on top, for another dose to remove, so a real film may be less pure, or that solid. Any metal from the precursor by itself grows at this compound face's rates, though it would soon cover the face, so such growth may be false. The precursor's carbon has no sink in the model's main runs, so any that stays shuts the face, and limits the growth by assumption. A lack of deposition by the precursor alone, or a window's upper end, is therefore no sign that it's stable. In the other limit, if its carbon can also become graphite with no barrier, which may be too easy, the precursor alone first goes on depositing at 400 °C in rev-vdW-DF2. Only bare C atoms and chains become graphite, so any other fragments can jam the face, and delay that by over 100 K. ", "rev-vdW-DF2": 25.0, "optB88-vdW": 0.0, "RPBE": 0.0}, {"member": "Si2H6", "note": "Any metal from the precursor by itself grows at this compound face's rates, though it would soon cover the face, so such growth may be false. The precursor's carbon has no sink in the model's main runs, so any that stays shuts the face, and limits the growth by assumption. A lack of deposition by the precursor alone, or a window's upper end, is therefore no sign that it's stable. In the other limit, if its carbon can also become graphite with no barrier, which may be too easy, the precursor alone first goes on depositing at 400 °C in rev-vdW-DF2. Only bare C atoms and chains become graphite, so any other fragments can jam the face, and delay that by over 100 K.", "rev-vdW-DF2": 0.0, "optB88-vdW": 0.0, "RPBE": 0.0}, {"member": "Si3H8", "note": "Any metal from the precursor by itself grows at this compound face's rates, though it would soon cover the face, so such growth may be false. The precursor's carbon has no sink in the model's main runs, so any that stays shuts the face, and limits the growth by assumption. A lack of deposition by the precursor alone, or a window's upper end, is therefore no sign that it's stable. In the other limit, if its carbon can also become graphite with no barrier, which may be too easy, the precursor alone first goes on depositing at 400 °C in rev-vdW-DF2. Only bare C atoms and chains become graphite, so any other fragments can jam the face, and delay that by over 100 K.", "rev-vdW-DF2": 0.0, "optB88-vdW": 0.0, "RPBE": 0.0}, {"member": "SiCl4 and then H2", "note": "With shared crowding, 0 K. The precursor's own deposition leaves 50 K of rev-vdW-DF2's window if its carbon can also become graphite with no barrier. At 375 °C rev-vdW-DF2 favours solid C after CoCp2, by 1.17 eV an atom; and C after SiCl4, by 1.31 eV an atom. The model keeps such atoms on top, for another dose to remove, so a real film may be less pure, or that solid. At 400 to 475 °C in rev-vdW-DF2; 350 to 400 °C in optB88-vdW the deposit's ratio of Si to Co is over an eighth off 1, so some or all of it is another silicide or the metal, though it counts as CoSi. Any metal from the precursor by itself grows at this compound face's rates, though it would soon cover the face, so such growth may be false. The precursor's carbon has no sink in the model's main runs, so any that stays shuts the face, and limits the growth by assumption. A lack of deposition by the precursor alone, or a window's upper end, is therefore no sign that it's stable. In the other limit, if its carbon can also become graphite with no barrier, which may be too easy, the precursor alone first goes on depositing at 400 °C in rev-vdW-DF2. Only bare C atoms and chains become graphite, so any other fragments can jam the face, and delay that by over 100 K.", "rev-vdW-DF2": 75.0, "optB88-vdW": 100.0, "RPBE": 0.0}, {"member": "SiH2Cl2", "note": "Any metal from the precursor by itself grows at this compound face's rates, though it would soon cover the face, so such growth may be false. The precursor's carbon has no sink in the model's main runs, so any that stays shuts the face, and limits the growth by assumption. A lack of deposition by the precursor alone, or a window's upper end, is therefore no sign that it's stable. In the other limit, if its carbon can also become graphite with no barrier, which may be too easy, the precursor alone first goes on depositing at 400 °C in rev-vdW-DF2. Only bare C atoms and chains become graphite, so any other fragments can jam the face, and delay that by over 100 K. ", "rev-vdW-DF2": 0.0, "optB88-vdW": 0.0, "RPBE": 0.0}, {"member": "SiH2I2", "note": "Any metal from the precursor by itself grows at this compound face's rates, though it would soon cover the face, so such growth may be false. The precursor's carbon has no sink in the model's main runs, so any that stays shuts the face, and limits the growth by assumption. A lack of deposition by the precursor alone, or a window's upper end, is therefore no sign that it's stable. In the other limit, if its carbon can also become graphite with no barrier, which may be too easy, the precursor alone first goes on depositing at 400 °C in rev-vdW-DF2. Only bare C atoms and chains become graphite, so any other fragments can jam the face, and delay that by over 100 K. ", "rev-vdW-DF2": 0.0, "optB88-vdW": 0.0, "RPBE": 0.0}, {"member": "SiH3CH3", "note": "Any metal from the precursor by itself grows at this compound face's rates, though it would soon cover the face, so such growth may be false. The precursor's carbon has no sink in the model's main runs, so any that stays shuts the face, and limits the growth by assumption. A lack of deposition by the precursor alone, or a window's upper end, is therefore no sign that it's stable. In the other limit, if its carbon can also become graphite with no barrier, which may be too easy, the precursor alone first goes on depositing at 400 °C in rev-vdW-DF2. Only bare C atoms and chains become graphite, so any other fragments can jam the face, and delay that by over 100 K.", "rev-vdW-DF2": 0.0, "optB88-vdW": 0.0, "RPBE": 0.0}, {"member": "SiH3Cl", "note": "Any metal from the precursor by itself grows at this compound face's rates, though it would soon cover the face, so such growth may be false. The precursor's carbon has no sink in the model's main runs, so any that stays shuts the face, and limits the growth by assumption. A lack of deposition by the precursor alone, or a window's upper end, is therefore no sign that it's stable. In the other limit, if its carbon can also become graphite with no barrier, which may be too easy, the precursor alone first goes on depositing at 400 °C in rev-vdW-DF2. Only bare C atoms and chains become graphite, so any other fragments can jam the face, and delay that by over 100 K. ", "rev-vdW-DF2": 0.0, "optB88-vdW": 0.0, "RPBE": 0.0}, {"member": "SiH3N(CH3)2", "note": "Any metal from the precursor by itself grows at this compound face's rates, though it would soon cover the face, so such growth may be false. The precursor's carbon has no sink in the model's main runs, so any that stays shuts the face, and limits the growth by assumption. A lack of deposition by the precursor alone, or a window's upper end, is therefore no sign that it's stable. In the other limit, if its carbon can also become graphite with no barrier, which may be too easy, the precursor alone first goes on depositing at 400 °C in rev-vdW-DF2. Only bare C atoms and chains become graphite, so any other fragments can jam the face, and delay that by over 100 K.", "rev-vdW-DF2": 0.0, "optB88-vdW": 0.0, "RPBE": 0.0}, {"member": "SiH4", "note": "Any metal from the precursor by itself grows at this compound face's rates, though it would soon cover the face, so such growth may be false. The precursor's carbon has no sink in the model's main runs, so any that stays shuts the face, and limits the growth by assumption. A lack of deposition by the precursor alone, or a window's upper end, is therefore no sign that it's stable. In the other limit, if its carbon can also become graphite with no barrier, which may be too easy, the precursor alone first goes on depositing at 400 °C in rev-vdW-DF2. Only bare C atoms and chains become graphite, so any other fragments can jam the face, and delay that by over 100 K.", "rev-vdW-DF2": 0.0, "optB88-vdW": 0.0, "RPBE": 0.0}, {"member": "SiH4 and then H2", "note": "Any metal from the precursor by itself grows at this compound face's rates, though it would soon cover the face, so such growth may be false. The precursor's carbon has no sink in the model's main runs, so any that stays shuts the face, and limits the growth by assumption. A lack of deposition by the precursor alone, or a window's upper end, is therefore no sign that it's stable. In the other limit, if its carbon can also become graphite with no barrier, which may be too easy, the precursor alone first goes on depositing at 400 °C in rev-vdW-DF2. Only bare C atoms and chains become graphite, so any other fragments can jam the face, and delay that by over 100 K.", "rev-vdW-DF2": 0.0, "optB88-vdW": 0.0, "RPBE": 0.0}, {"member": "SiHCl3 and then H2", "note": "The precursor's own deposition leaves 50 K of rev-vdW-DF2's window if its carbon can also become graphite with no barrier. At 375 °C rev-vdW-DF2 favours solid C after CoCp2, by 1.17 eV an atom; and C after SiHCl3, by 0.84 eV an atom. The model keeps such atoms on top, for another dose to remove, so a real film may be less pure, or that solid. Any metal from the precursor by itself grows at this compound face's rates, though it would soon cover the face, so such growth may be false. The precursor's carbon has no sink in the model's main runs, so any that stays shuts the face, and limits the growth by assumption. A lack of deposition by the precursor alone, or a window's upper end, is therefore no sign that it's stable. In the other limit, if its carbon can also become graphite with no barrier, which may be too easy, the precursor alone first goes on depositing at 400 °C in rev-vdW-DF2. Only bare C atoms and chains become graphite, so any other fragments can jam the face, and delay that by over 100 K. Up to 400 °C the film is etched as CoCl2 in only some functionals (400 °C in optB88-vdW; 325 to 400 °C in RPBE), so that may be their error. At 325 °C that gas's vapour pressure is about 1e-1 Pa in rev-vdW-DF2, 1e-4 Pa in r²SCAN+rVV10, 1e-2 Pa in optB88-vdW and 1e9 Pa in RPBE. In rev-vdW-DF2 at 150 °C a dose converts or removes nearly all of the main solid in the one layer within reach, so with a deeper reach it might go on.", "rev-vdW-DF2": 75.0, "optB88-vdW": 0.0, "RPBE": 0.0}]}]}